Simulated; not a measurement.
{"series": "Local modes of Zr_In–O_i in bixbyite In₂O₃, by charge", "what_changes": "the charge", "about": "These values are gathered from the members' own records, and the series may have further members that aren't given here. A pair of members is compared in the methods that have both. The methods disagree on it if two put it in opposite orders, each by more than any stated margin, and it's otherwise too close to tell if one is within that margin. Signs are counted likewise. A percentage is null where the mean size is within the margin. Agreement between methods doesn't show that they're right.", "quantities": [{"quantity": "the harmonic wavenumber of the highest local vibrational mode of the defect's light atoms and their neighbours, in cm⁻¹", "methods_and_checks": ["Plane-wave PAW DFT in VASP, by finite displacements, in cells of 64 to 224 sites. Each method relaxes the defect itself, on one fixed lattice. A mode counts as local only outside the host's phonon bands, so a defect with none may still vibrate faster than one whose mode lies in a gap between them. Another method's value is for the mode that is highest in r²SCAN, though it may not be that method's own highest. It's r²SCAN's value times their ratio, which may be from a smaller cell or fewer k-points. A small v is a vacancy. For modes of heavier atoms, r²SCAN passed a check against 45 measured lines in semiconductors, with none in an oxide. It found no mode for one. Its harmonic values of the rest were 2.0% off on average and 9% at worst, and its changes between defects in one host were 8% off, with the right sign in 269 of the 270 that were over 3%. HSE06 was about 2% off, and PBEsol and RPBE 3 to 4% too low."], "members": [{"member": "-1", "note": "In r²SCAN it lies 17% above the host's phonon bands. The light atom with the largest share is O (35%), which is nearest to Zr at 2.02 Å and In at 2.15 Å.", "r²SCAN": 732.0, "PBEsol": 711.0, "RPBE": 718.0}, {"member": "+1", "note": "In r²SCAN it lies 46% above the host's phonon bands. The light atom with the largest share is O (48%), which is nearest to O at 1.47 Å and Zr at 2.09 Å.", "r²SCAN": 918.0, "HSE06": 1006.0, "PBEsol": 913.0, "RPBE": 886.0}], "agreement": {"margin": 10.0, "all methods": {"on_each_member's_sign": {"agree": 2, "disagree": 0}, "on_each_pair's_order": {"agree": 1, "disagree": 0}}, "PBEsol against r²SCAN": {"on_each_member's_sign": {"agree": 2, "disagree": 0}, "on_each_pair's_order": {"agree": 1, "disagree": 0}, "mean_difference": -13.0, "mean_absolute_difference_as_percent_of_the_mean_size": 1.6, "mean_absolute_difference_in_changes_between_members_as_percent_of_their_mean_size": 8.6}, "RPBE against r²SCAN": {"on_each_member's_sign": {"agree": 2, "disagree": 0}, "on_each_pair's_order": {"agree": 1, "disagree": 0}, "mean_difference": -23.0, "mean_absolute_difference_as_percent_of_the_mean_size": 2.8, "mean_absolute_difference_in_changes_between_members_as_percent_of_their_mean_size": 9.7}}}]}